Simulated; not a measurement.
{"series": "Adsorption of the hydrides of Si, P, S and Cl on α-cristobalite SiO₂(101) with 4.9 F per nm²", "what_changes": "the element", "about": "These values are gathered from the members' own records, and the series may have further members that aren't given here. A pair of members is compared in the methods that have both. The methods disagree on it if two put it in opposite orders, each by more than any stated margin, and it's otherwise too close to tell if one is within that margin. Signs are counted likewise. A percentage is null where the mean size is within the margin. Agreement between methods doesn't show that they're right.", "quantities": [{"quantity": "adsorption energy, in eV", "methods_and_checks": ["Plane-wave PAW DFT, with one adsorbate in a periodic slab's cell. A learned potential proposed the poses, r²SCAN+rVV10 relaxed the best, and the other functionals took its lowest structure, which they relaxed again on metals and left as it was elsewhere, so another form may be lower in them. Each value is for the lowest structure found in which the adsorbate stays whole, counted from the clean slab and the free adsorbate, and is negative for binding. A member that reacted in every start, or in effect in its lowest structure, is missing. Reactions weren't searched for and no barrier was calculated, so a member with no remark on a lower product may be only metastable too. Members can also differ in their cell, as each one's coverage shows, and unlike surfaces in their slab's thickness and in how fully they're ended."], "members": [{"member": "SiH4", "note": "0.6 per nm²; no bond to the surface; its class is unchecked against measurements", "r²SCAN+rVV10": -0.2, "rev-vdW-DF2": -0.18, "RPBE-D3": -0.19, "HSE06-D3": -0.24, "ωB97M-V": -0.22}, {"member": "PH3", "note": "0.6 per nm²; no bond to the surface; its class is unchecked against measurements", "r²SCAN+rVV10": -0.25, "rev-vdW-DF2": -0.21, "RPBE-D3": -0.21, "HSE06-D3": -0.28, "ωB97M-V": -0.26}, {"member": "H2S", "note": "0.6 per nm²; no bond to the surface; its class is unchecked against measurements", "r²SCAN+rVV10": -0.25, "rev-vdW-DF2": -0.21, "RPBE-D3": -0.22, "HSE06-D3": -0.27, "ωB97M-V": -0.25}, {"member": "HCl", "note": "0.6 per nm²; no bond to the surface; its class is unchecked against measurements", "r²SCAN+rVV10": -0.23, "rev-vdW-DF2": -0.19, "RPBE-D3": -0.2, "HSE06-D3": -0.22, "ωB97M-V": -0.22}], "agreement": {"margin": 0.05, "all methods": {"on_each_member's_sign": {"agree": 4, "disagree": 0}, "on_each_pair's_order": {"agree": 0, "disagree": 0, "too_close_to_tell": 6}}, "rev-vdW-DF2 against r²SCAN+rVV10": {"on_each_member's_sign": {"agree": 4, "disagree": 0}, "on_each_pair's_order": {"agree": 0, "disagree": 0, "too_close_to_tell": 6}, "mean_difference": 0.035, "mean_absolute_difference_as_percent_of_the_mean_size": 15.1, "mean_absolute_difference_in_changes_between_members_as_percent_of_their_mean_size": null}, "RPBE-D3 against r²SCAN+rVV10": {"on_each_member's_sign": {"agree": 4, "disagree": 0}, "on_each_pair's_order": {"agree": 0, "disagree": 0, "too_close_to_tell": 6}, "mean_difference": 0.0275, "mean_absolute_difference_as_percent_of_the_mean_size": 11.8, "mean_absolute_difference_in_changes_between_members_as_percent_of_their_mean_size": null}, "HSE06-D3 against r²SCAN+rVV10": {"on_each_member's_sign": {"agree": 4, "disagree": 0}, "on_each_pair's_order": {"agree": 0, "disagree": 0, "too_close_to_tell": 6}, "mean_difference": -0.02, "mean_absolute_difference_as_percent_of_the_mean_size": 10.8, "mean_absolute_difference_in_changes_between_members_as_percent_of_their_mean_size": null}, "ωB97M-V against r²SCAN+rVV10": {"on_each_member's_sign": {"agree": 4, "disagree": 0}, "on_each_pair's_order": {"agree": 0, "disagree": 0, "too_close_to_tell": 6}, "mean_difference": -0.005, "mean_absolute_difference_as_percent_of_the_mean_size": 4.3, "mean_absolute_difference_in_changes_between_members_as_percent_of_their_mean_size": null}}}]}